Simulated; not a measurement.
{"series": "Interstitials diffusing along the coincidence interface of Si-terminated NiSi2(111) with Si-terminated 3C-SiC(111)", "what_changes": "the moving element", "about": "These values are gathered from the members' own records, and the series may have further members that aren't given here. A pair of members is compared in the methods that have both. The methods disagree on it if two put it in opposite orders, each by more than any stated margin, and it's otherwise too close to tell if one is within that margin. Signs are counted likewise. A percentage is null where the mean size is within the margin. Agreement between methods doesn't show that they're right.", "quantities": [{"quantity": "migration barrier in the easiest direction, in eV"}, {"quantity": "segregation energy of the lowest state, in eV (negative where it's bound)"}, {"quantity": "migration barrier in the easiest direction less the perfect crystal's, in eV"}, {"quantity": "activation energy of that mover's dilute flux in the easiest direction less the perfect crystal's, in eV (with the segregation energy counted)", "methods_and_checks": ["r²SCAN forms and saddles in the DFT code, from a learned potential's search, with the other methods as single points on those structures, scaled to their own lattices. They're at 0 K, with one defect in a small periodic cell. Each migration barrier counts from the lowest state in its own cell, so an interface that binds the mover can have a higher one than the crystal and still carry more. A migration barrier leaves out the cost of forming the defect. Antisites weren't sought beside a guest, while one of the host's own defects stands for any small group that was found with that atom less or more. Guests weren't tried inside the liner or cap. This sort missed its lab check, of activation energies along wires' interfaces. Differences between liners or caps were off by 0.39 eV, or 128% of their measured size. Real liners and caps are often amorphous, and ours are crystals. "], "members": [{"member": "H as an interstitial", "note": "For H as an interstitial, at the interface: its lowest form also has Si of the clean cell over 0.7 Å from any site, as when the guest pushes an atom aside or takes its place, or the other material flexes. Its routes don't pass that form, so its barriers assume equilibrium between the forms, and leaving it may take more.", "r²SCAN": -0.56, "PBEsol": -0.62, "RPBE": -0.44}, {"member": "C as an interstitial", "note": "For C as an interstitial, at the interface: its lowest form also has Si of the clean cell over 0.7 Å from any site, as when the guest pushes an atom aside or takes its place, or the other material flexes.", "r²SCAN": -0.6, "PBEsol": -0.49, "RPBE": -0.6}, {"member": "N as an interstitial", "r²SCAN": -0.53, "PBEsol": -0.36, "RPBE": -0.46}, {"member": "O as an interstitial", "r²SCAN": -1.28, "PBEsol": -1.1, "RPBE": -1.1}, {"member": "the Si interstitial", "note": "In the perfect crystal its lowest form is Si on Ni and what that has displaced, which in r²SCAN is 0.61 eV under the lowest listed one with no antisite. For the Si interstitial, at the interface: its route along [-101] passes a form with an atom on another element's site, and such routes weren't sought systematically. For the Si interstitial, in the perfect crystal: its lowest form has an atom on another element's site, and might come apart.", "r²SCAN": -1.89, "PBEsol": -1.63, "RPBE": -1.72}, {"member": "the Ni interstitial", "note": "At the interface its lowest form is Ni on Si and what that has displaced, which in r²SCAN is 0.37 eV under the lowest listed one with no antisite. For the Ni interstitial, at the interface: its lowest form has an atom on another element's site, and might come apart. For the Ni interstitial, in the perfect crystal: its route in any direction passes a form with an atom on another element's site, and such routes weren't sought systematically.", "r²SCAN": -1.07, "PBEsol": -0.95, "RPBE": -0.85}], "agreement": {"margin": 0.05, "all methods": {"on_each_member's_sign": {"agree": 6, "disagree": 0}, "on_each_pair's_order": {"agree": 13, "disagree": 1, "too_close_to_tell": 1}}, "PBEsol against r²SCAN": {"on_each_member's_sign": {"agree": 6, "disagree": 0}, "on_each_pair's_order": {"agree": 13, "disagree": 0, "too_close_to_tell": 2}, "mean_difference": 0.13, "mean_absolute_difference_as_percent_of_the_mean_size": 15.2, "mean_absolute_difference_in_changes_between_members_as_percent_of_their_mean_size": 19.7}, "RPBE against r²SCAN": {"on_each_member's_sign": {"agree": 6, "disagree": 0}, "on_each_pair's_order": {"agree": 13, "disagree": 0, "too_close_to_tell": 2}, "mean_difference": 0.127, "mean_absolute_difference_as_percent_of_the_mean_size": 12.8, "mean_absolute_difference_in_changes_between_members_as_percent_of_their_mean_size": 15.7}}}]}